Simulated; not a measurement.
{"film": "amorphous InGaZnO₄ of low density (5.53 g/cm³)", "defect": "an added O₂ molecule", "series": "O₂ molecules in amorphous InGaZnO₄ of low density (5.53 g/cm³), from site to site", "method": "Plane-wave PAW DFT in our DFT code, at the one k-point (¼, ¼, ¼) and at the film's own fixed lattice. r²SCAN found the structures, with the middle of a smooth cutoff at 330 eV in the searches and then at 540 eV. HSE06, DD-PBE0 and HISS are single points at those structures, at 510 eV. DD-PBE0 has 1/ε∞ = 0.292 of exact exchange, by the film's calculated ε∞, and HISS is a double range-separated hybrid. An even number of electrons was relaxed without spin, and then tested for a lower magnetic state in r²SCAN, but not in the hybrids. \"HSE06, relaxed\" is no single point, but has each structure converged again in HSE06. At each charge DFT relaxed starting structures about the site. Where a first round of those gave a form of the wanted sort, with an even number of electrons, a learned potential proposed more. The lowest form of that sort was taken, which needn't be the lowest in the cell. Where hops were searched, it then settled, step by step, into any lower minimum that it reaches with its charge kept, either over less than 0.2 eV or, if that minimum is no hop away, by a way no higher than its lowest hop. The film wasn't annealed about it. The two added O stay bonded: as a molecule at 0, a superoxide at −1 and a peroxide at −2. Unlike other even forms, the molecule was relaxed with spin, as a triplet, and has to keep at least 1.4 of its spin of 2 on its own atoms. Two separate added O may lie lower, and so may the charge −4, as two oxide ions. The first starts lay within about 3.5 Å of the chosen O, and were followed wherever they relaxed to. No dispersion correction was added, which would lower a molecule's energy in the film. Its turning and rattling are treated as harmonic vibrations, which is crude in a wide void. A hop moves the defect by over 1.5 Å, or changes which anions are bonded to each other. It keeps its charge all the way, and in r²SCAN has a barrier back of at least 0.15 eV. Ways on which the charge leaves for a band weren't aimed at, and don't count. A hop may only cross the void that it's in, and leaving that can take several times as much, so the lowest doesn't show how mobile it is. It starts beside its cell's widest void, so the barriers to leaving that are probably higher than those between narrower places. Only the triplet's moves to other voids were aimed at, and at most sites only to those in which the molecule has at least 1.6 of its spin. That shuts out narrow voids, and any where it shares its spin with the film's O. A way counts if it keeps 1.4 at every minimum, though it may have less at a saddle. Splitting, or bonding to the film's O as a singlet, may be easier. A hop's barrier is r²SCAN's highest saddle over the start, with no zero-point energy or correction for images. Where it has several, those within 0.1 eV of that one were tested too, and some lower ones, as where its prefactor is large. Its rate adds the waiting time over any of them that lengthens the wait by a quarter or more in some method. An untested one may still be the slowest. A rate is along that one way, and counts no time in any minimum but the start. A hop's end may fall further. A single hop may be undone, so these aren't the activation energies of diffusion. Climbing-image nudged elastic bands (NEBs) ran towards the likeliest neighbouring minima. A saddle was sought at each hump, and any that converged was relaxed down both sides, until saddles, or NEBs with no hump, joined the two ends, or a few rounds had run. The lowest hops found are given, with each sort of end in turn. Rates are from harmonic transition-state theory with quantum modes and no thermal expansion, times Skodje and Truhlar's tunnelling factor for a parabolic barrier. A prefactor is one saddle's rate divided by exp(−barrier/kT), so it includes the zero-point energy, which the barrier leaves out. Every method's rate has r²SCAN's prefactor, in which any other mode within 15 cm⁻¹ of zero counts as 15. The modes are the whole cell's, at the lower cutoff. Structures and charges are r²SCAN's. A way that was still unjoined after a few rounds of NEBs was dropped, unless those put it under every joined hop, in which case more were run. In, Ga and Zn count as bonded to O, F or N within 2.65, 2.35 and 2.5 Å, and to Cl within 0.35 more. Two anions are bonded within 2.1 Å, or 2.3 with Cl. A metal's count of O leaves out an added O₂. Its bond to O is broken or made if it passes that length by 0.15 Å on both sides.", "film's_making": "The film is modelled by 8 cubic, periodic and stoichiometric cells of 168 atoms, with no surface and no hydrogen of their own. A learned potential cooled each from a melt, at 10 K/ps from 1,900 to 700 K, in a swollen box that it then released, which left it less dense, with wider voids. r²SCAN relaxed the cells to zero pressure, though a cube keeps a shear stress of about 1 GPa, and aged them: it put a vacancy (neutral, and +2) or a proton at each O, or a hydride beside each metal atom, relaxed, undid that and relaxed again, and kept any form that was over 0.04 eV lower with no O–O or metal–metal bond. A wider search can still find lower ones. A sputtered or ALD film isn't made so, and its structure may differ.", "known_errors": "At 14 sites of seven such defects in two compositions, r²SCAN's search was repeated with about twice the starts and paths. Two, of F and Cl in an O's place, found lower starts and hadn't ended. Of the others' 14 lowest barriers, eight stayed within 0.05 eV, and six fell, by 3 to 23%, so a lower hop is often missed. Converged again in cells four times as large, in r²SCAN at the lower cutoff, 13 barriers moved by 0.06 eV (root mean square; 4% of their mean), and one of them by about 20%. Another, which moves 26 atoms, didn't converge there. At the same structures, 94 r²SCAN barriers, none of them O₂'s, differed in VASP by 0.05 eV (root mean square; 4% of their mean), and the oxide ion's by 9%. Against the RPA at the same structures, 131 barriers of F, Cl, N₂ and the oxide ion differed by 8% in r²SCAN, 4% in HSE06, 5% in DD-PBE0 and 14% in HISS (root mean squares, over their mean of 1.3 eV). These defects' prefactors weren't tested, and nor was the harmonic approximation.", "lab_check": "We know of no measured barrier or rate that is surely this defect's, so these values are unchecked.", "cell": {"atoms": "In24 Ga24 Zn24 O96", "side_Å": 13.13, "film's_density_g/cm³": 5.53}, "site": "cell 3, site 116, an O that was chosen beside its cell's widest void", "charges": [{"charge": "0", "start": {"it_is": "a triplet O₂ molecule", "bonds": ["O–O at 1.205 Å"], "its_anions": [{"atom": "O", "its_metals_(and_how_many_O_each_has)": "none", "Bader_charge_e": -0.05, "spin": 0.94}, {"atom": "O", "its_metals_(and_how_many_O_each_has)": "none", "Bader_charge_e": -0.01, "spin": 0.98}]}, "other_charges'_lowest_forms,_with_electrons_at_the_conduction_edge": {"−1": {"away_Å": 0.9, "over_this_start,_with_that_move_but_no_barrier_eV": {"r²SCAN": -0.03, "HSE06": -0.18, "DD-PBE0": -0.61, "HISS": -0.54, "HSE06, relaxed": -0.21}}, "−2": {"away_Å": 1.7, "over_this_start,_with_that_move_but_no_barrier_eV": {"r²SCAN": 0.2, "HSE06": 0.0, "DD-PBE0": -0.86, "HISS": -0.72, "HSE06, relaxed": -0.06}}}, "search": "12 relaxations at neighbouring places, 8 NEBs and 5 saddles, some of which may be the same", "hops": [{"hop": "O₂ moves to another place", "its_move_Å": 5.94, "saddles_on_the_way": 3, "film's_change": {"furthest_move": "O by 6.35 Å", "move_over_0.5_Å": "7 O, 2 Zn and 1 Ga", "bonds_broken": "3 Zn–O", "bonds_made": "1 Ga–O and 4 Zn–O"}, "saddle": {"its_unstable_mode_moves_most": "O", "bonds": ["O–O at 1.240 Å"], "its_anions": [{"atom": "O", "its_metals_(and_how_many_O_each_has)": "Zn at 2.43 Å (4 O), Zn at 2.43 Å (4 O)", "Bader_charge_e": -0.11, "spin": 0.84}, {"atom": "O", "its_metals_(and_how_many_O_each_has)": "Zn at 2.25 Å (4 O), Zn at 2.46 Å (4 O)", "Bader_charge_e": -0.16, "spin": 0.78}], "moving_O's_metals": "Zn at 2.43 Å (4 O), Zn at 2.43 Å (4 O)", "atoms_within_3.5_Å_of_the_moving_O_xyz": "O 0.00 0.00 0.00; O -0.90 0.70 -0.47; O -1.08 0.44 2.10; Zn -0.80 -0.78 -2.16; Zn -2.02 -0.95 0.97; O 2.14 1.17 0.41; Ga 2.18 0.34 -1.23; O 0.72 0.56 -2.36; O -1.76 -1.70 -0.77; Ga -0.97 2.22 1.48; O -0.06 2.94 0.02; O 2.42 -1.47 -0.90; Zn 0.65 -0.11 2.94", "imaginary_wavenumber_cm⁻¹": 99}, "end": {"it_is": "a triplet O₂ molecule", "bonds": ["O–O at 1.222 Å"], "its_anions": [{"atom": "O", "its_metals_(and_how_many_O_each_has)": "Zn at 2.21 Å (4 O)", "Bader_charge_e": -0.12, "spin": 0.84}, {"atom": "O", "its_metals_(and_how_many_O_each_has)": "Zn at 2.43 Å (4 O)", "Bader_charge_e": -0.14, "spin": 0.8}]}, "end_over_the_start_eV": {"r²SCAN": 2.0, "HSE06": 2.5, "DD-PBE0": 2.5, "HISS": 2.59, "HSE06, relaxed": 2.46}, "barrier_eV": {"r²SCAN": 2.73, "HSE06": 3.24, "DD-PBE0": 3.24, "HISS": 3.38, "HSE06, relaxed": 3.21}, "barrier's_range_across_methods": {"eV": 0.64, "percent_of_their_mean": 20}, "zero-point_change_eV": 0.04, "rates": {"100 °C": {"prefactor_THz": 0.0025, "log10_of_the_rate_per_second": {"r²SCAN": -27.5, "HSE06": -34.4, "DD-PBE0": -34.4, "HISS": -36.2, "HSE06, relaxed": -33.9}, "range_in_decades": 8.7}, "250 °C": {"prefactor_THz": 0.0023, "log10_of_the_rate_per_second": {"r²SCAN": -17.0, "HSE06": -21.9, "DD-PBE0": -21.9, "HISS": -23.2, "HSE06, relaxed": -21.6}, "range_in_decades": 6.2}, "400 °C": {"prefactor_THz": 0.0022, "log10_of_the_rate_per_second": {"r²SCAN": -11.1, "HSE06": -14.9, "DD-PBE0": -14.9, "HISS": -15.9, "HSE06, relaxed": -14.7}, "range_in_decades": 4.8}}}], "notes": ["In r²SCAN, HSE06, DD-PBE0, HISS and relaxed HSE06, another charge's lowest form lies under the top of every hop that was found, so it may sooner change its charge in a film that has free electrons. Doing so in place may take more."]}], "note_on_the_runs": "A run of rough relaxations has up to four, with the time of all and the steps of the longest.", "run_times": ["rough r²SCAN relaxations of a search, in our DFT code, 3 runs (170 atoms): 1,335 to 1,916 s each on 8 vCPUs (AMD EPYC, Intel Xeon).", "rough r²SCAN bands, with their saddles and descents, in our DFT code, 8 runs (170 atoms): 303 to 4,498 s each on 8 vCPUs (AMD EPYC, AMD EPYC 9755, Intel Xeon).", "r²SCAN saddle search and single point, in our DFT code (170 atoms): 1,446 s on 16 vCPUs (Intel Xeon).", "single points in HSE06, DD-PBE0, HISS, with the search for lower states, in our DFT code, 2 runs (170 atoms): 222 to 247 s each on one H100.", "HSE06 saddle search and single point, in our DFT code (170 atoms): 94 s on one H100.", "r²SCAN relaxation and single point, in our DFT code (170 atoms): 4,560 s on 16 vCPUs (Intel Xeon).", "HSE06 relaxation and single point, in our DFT code (170 atoms): 107 s on one H100.", "the whole cell's rough r²SCAN force constants, by finite differences, in our DFT code, 2 runs (170 atoms): 331 to 332 s each on one H100."]}